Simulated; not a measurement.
{"material": "Fd-3m MgRh₂O₄(111) on Pna2₁ ZnSiN₂(100)", "family": "junctions of semiconductors and insulators", "design": {"substrate": "ZnSiN2", "film": "MgRh2O4", "fit": 1}, "method": "One abrupt interface between two stoichiometric slabs in vacuum, at 0 K, with the film strained to the substrate. Indices are on the axes of each space group's standard setting. Each crystal was relaxed beforehand in r²SCAN+rVV10 in VASP. The learned potential PET-MAD ranked its faces and endings, and with D3 chose the arrangement, and but for magnetic metals and some other magnets set the film's thinning and inner displacements and each slab's far face, which DFT holds as they are. r²SCAN+rVV10 in our DFT code (PAW, 480 eV, dipole correction) relaxed up to 6 Å on each side of the interface, and the same atoms of each slab alone, for up to three pairs of endings. The values are those of the pair with the highest work of separation less the cost of its two cuts, which is the potential's less what the bare slabs gain in DFT. Band edges are those of the unstrained bulk crystals in HSE06, plus any spin–orbit shift from r²SCAN in VASP, lined up by the atoms' potentials in each slab's middle, and followed to the interface along any field there.", "check_against_measurements": {"summary": "The valence offsets were compared with published measurements on 103 pairs, whatever face was measured, and the conduction offsets on 40, many of them derived from measured gaps. They were 0.91 and 0.93 eV off (root mean square). Half of the valence offsets were within 0.38 eV, but 19 missed by over 1 eV, and the worst by 3.9 eV. Sorted afterwards, those with a face that is said to be made neutral by a partly filled plane, or with a warning of a field, did no better than predicting no change, and those with a gap of over 6 eV were about 1.2 eV off. The work and the dipole are unchecked. About a fifth of the library was added after this comparison: most of its magnets, ordered alloys and semimetals, every crystal of over 24 atoms, and those with Pr, Nd or a noble gas.", "properties": {"valence offset": {"bar": "missed, with a mean error in a change of 0.92 eV, against a bar of 0.35 and 1.76 for predicting no change", "least_change_taken_as_resolved": "0.95 eV"}, "conduction offset": {"bar": "missed, with a mean error in a change of 0.70 eV, against a bar of 0.35 and 1.42 for predicting no change", "least_change_taken_as_resolved": "0.95 eV"}}}, "known_limit": "Our DFT code often warns that a k-mesh, which is shifted off Γ, lacks the crystal's symmetry. For 107 bulk crystals with that warning, the HSE06 gaps were within 0.1 eV of VASP's. Its effect on the slabs is untested.", "warnings": ["Nothing tests how far the two crystals would react in time, or whether this interface could be grown. Other faces, endings or oxygen contents can give very different values."], "caution": "Some of these results are doubtful; see the notes after them.", "substrate": {"formula": "ZnSiN2", "space_group": "Pna2_1", "lattice_lengths_A": [5.229, 6.244, 5.019], "face": "(100)", "cells_in_the_ending": 1, "outer_planes_before_relaxing": "ZnSiN₂, ZnSiN₂ at 1.0 Å, ZnSiN₂ at 2.8 Å", "on_the_relaxed_bare_face": "each element's outermost atom lies at a depth of 0.0 Å for N, 0.2 Å for Zn and 0.5 Å for Si", "hse06_gap_eV": 4.88, "r2scan_rvv10_gap_without_spin_orbit_coupling_eV": 3.86, "spin_orbit_coupling_included": true, "bare_ionisation_energy_eV": 7.12, "bare_electron_affinity_eV": 2.24}, "film": {"formula": "MgRh2O4", "space_group": "Fd-3m", "lattice_lengths_A": [8.526, 8.526, 8.526], "face": "(111)", "cells_in_the_ending": 2, "outer_planes_before_relaxing": "Rh, Mg₂ at 0.6 Å, O₈ at 1.3 Å, Rh₆ at 2.5 Å", "on_the_relaxed_bare_face": "each element's outermost atom lies at a depth of 0.0 Å for Rh, 1.1 Å for Mg and 1.2 Å for O", "note": "The lattice lengths are the unstrained crystal's, and the bare levels the strained film's.", "hse06_gap_eV": 3.12, "r2scan_rvv10_gap_without_spin_orbit_coupling_eV": 1.57, "spin_orbit_coupling_included": true, "bare_ionisation_energy_eV": 4.98, "bare_electron_affinity_eV": 1.87}, "fit": "2 cells of MgRh₂O₄(111) on 2 of ZnSiN₂(100), with [1-10] along [010], in 62.7 Å² and 252 atoms; the film is strained by +3.6% and −3.9% in the plane and +0.2% along its normal", "values": {"valence_offset_eV": 0.4, "conduction_offset_eV": -1.36, "work_of_separation_J_per_m2": 2.67, "shortest_distance_across_A": 1.71, "interface_dipole_eV": -1.74, "alignment": "straddling (type I), with the lower conduction edge in MgRh₂O₄ and the higher valence edge in MgRh₂O₄"}, "standard_errors": {}, "definitions": {"valence_offset_eV": "The film's valence edge less the substrate's.", "conduction_offset_eV": "The film's conduction edge less the substrate's.", "work_of_separation_J_per_m2": "The energy to part the interface into two relaxed slabs, with the film still strained.", "shortest_distance_across_A": "The shortest distance between an atom of the substrate and one of the film.", "interface_dipole_eV": "How far joining raises the film's levels against the substrate's, from where a common vacuum level puts them."}, "search": ["the learned potential PET-MAD, with D3's dispersion, relaxed 32 placings, and has a work of separation of 2.58 J/m² for this one", "ZnSiN₂ ends, before relaxing and in one cell of its face, in ZnSiN₂, ZnSiN₂ at 1.0 Å, ZnSiN₂ at 2.8 Å", "MgRh₂O₄(111) is made neutral by a partly filled outer plane, and ends, before relaxing and in 2 cells of its face, in Rh, Mg₂ at 0.6 Å, O₈ at 1.3 Å, Rh₆ at 2.5 Å"], "other_endings": [], "bonding": "shortest distance across 1.71 Å (O–Si, the film's atom first); contacts within 1.17 times their covalent radii and 0.7 Å of both atoms' shortest: O–Si 3.2 per nm² at 1.71–1.74 Å, Rh–N 3.2 per nm² at 1.95–2.21 Å, Mg–N 3.2 per nm² at 1.96–2.03 Å, O–Zn 1.6 per nm² at 2.07 Å, Rh–Zn 1.6 per nm² at 2.40 Å, Rh–Si 1.6 per nm² at 2.60 Å", "structure": {"cell_A": [[0.0, 6.244, 0.0], [-10.037, 0.0, 0.0], [0.0, 0.0, 56.0]], "symbols": "N Zn Si N N Si Zn N N Zn Si N N Si Zn N N Zn Si N N Si Zn N N Zn Si N N Si Zn N N Zn Si N N Si Zn N N Zn Si N N Si Zn N N Zn Si N N Si Zn N N Zn Si N N Si Zn N N Zn Si N N Si Zn N N Zn Si N N Si Zn N N Zn Si N N Si Zn N N Zn Si N N Si Zn N N Zn Si N N Si Zn N N Zn Si N N Si Zn N Rh Mg Mg O O O O O O O O Rh Rh Rh Rh Rh Rh O O O O O O O O Mg Mg Rh Rh Mg Mg O O O O O O O O Rh Rh Rh Rh Rh Rh O O O O O O O O Mg Mg Rh Rh Mg Mg O O O O O O O O Rh Rh Rh Rh Rh Rh O O O O O O O O Mg Mg Rh Rh Mg Mg O O O O O O O O Rh Rh Rh Rh Rh Rh O O O O O O O O Mg Mg Rh Rh Mg Mg O O O O O O O O Rh Rh Rh Rh Rh Rh O O O O O O O O Mg Mg Rh", "substrate_atoms": 112, "positions_from_the_learned_potential_A": [[-4.53, 5.35, 6.93], [-2.67, 5.47, 7.16], [-2.63, 2.41, 7.48], [-4.25, 2.51, 7.24], [-1.72, 3.79, 7.7], [-10.0, 3.98, 7.78], [-5.02, 0.75, 7.75], [-2.0, 0.94, 8.04], [-4.56, 4.05, 9.53], [-2.53, 3.93, 9.73], [-2.52, 0.77, 9.75], [-4.24, 0.62, 9.81], [-1.73, 5.62, 10.38], [-10.02, 5.46, 10.46], [-5.01, 2.34, 10.51], [-2.03, 2.18, 10.64], [-4.54, 5.3, 12.14], [-2.51, 5.47, 12.27], [-2.51, 2.34, 12.32], [-4.25, 2.5, 12.41], [-1.74, 3.74, 12.99], [-0.0, 3.9, 13.08], [-5.02, 0.78, 13.14], [-2.03, 0.95, 13.26], [-4.54, 4.07, 14.75], [-2.51, 3.9, 14.88], [-2.51, 0.78, 14.94], [-4.25, 0.62, 15.02], [-1.74, 5.63, 15.61], [-0.0, 5.46, 15.7], [-5.02, 2.35, 15.75], [-2.03, 2.17, 15.88], [-4.54, 5.3, 17.37], [-2.51, 5.47, 17.49], [-2.51, 2.34, 17.55], [-4.25, 2.5, 17.64], [-1.74, 3.74, 18.22], [-0.0, 3.9, 18.31], [-5.02, 0.78, 18.37], [-2.03, 0.95, 18.49], [-4.53, 4.05, 20.0], [-2.51, 3.95, 20.05], [-2.51, 0.8, 20.15], [-4.25, 0.61, 20.31], [-1.72, 5.64, 20.76], [-10.04, 5.47, 20.96], [-5.09, 2.36, 20.93], [-2.06, 2.26, 20.98], [-4.5, 5.26, 22.69], [-2.47, 5.42, 22.61], [-2.45, 2.37, 22.65], [-4.19, 2.44, 23.07], [-1.76, 3.76, 23.37], [-0.05, 3.91, 23.6], [-5.42, 0.76, 23.02], [-1.94, 0.91, 23.34], [-9.55, 5.35, 6.93], [-7.69, 5.47, 7.16], [-7.65, 2.41, 7.48], [-9.27, 2.51, 7.24], [-6.74, 3.79, 7.7], [-4.98, 3.98, 7.78], [-0.0, 0.75, 7.75], [-7.02, 0.94, 8.04], [-9.58, 4.05, 9.53], [-7.55, 3.93, 9.73], [-7.54, 0.77, 9.75], [-9.26, 0.62, 9.81], [-6.75, 5.62, 10.38], [-5.0, 5.46, 10.46], [-10.03, 2.34, 10.51], [-7.04, 2.18, 10.64], [-9.56, 5.3, 12.14], [-7.53, 5.47, 12.27], [-7.53, 2.34, 12.32], [-9.27, 2.5, 12.41], [-6.76, 3.74, 12.99], [-5.02, 3.9, 13.08], [-10.04, 0.78, 13.14], [-7.05, 0.95, 13.26], [-9.56, 4.07, 14.75], [-7.53, 3.9, 14.88], [-7.53, 0.78, 14.94], [-9.27, 0.62, 15.02], [-6.76, 5.63, 15.61], [-5.02, 5.46, 15.7], [-10.04, 2.35, 15.75], [-7.05, 2.17, 15.88], [-9.56, 5.3, 17.37], [-7.53, 5.47, 17.49], [-7.53, 2.34, 17.55], [-9.27, 2.5, 17.64], [-6.76, 3.74, 18.22], [-5.02, 3.9, 18.31], [-10.04, 0.78, 18.37], [-7.05, 0.95, 18.49], [-9.56, 4.08, 20.0], [-7.54, 3.92, 20.1], [-7.54, 0.78, 20.17], [-9.28, 0.62, 20.28], [-6.75, 5.62, 20.82], [-5.04, 5.42, 20.94], [-10.03, 2.36, 21.0], [-7.1, 2.21, 21.04], [-9.61, 5.31, 22.68], [-7.61, 5.36, 22.83], [-7.59, 2.36, 22.76], [-9.32, 2.53, 22.94], [-6.73, 3.71, 23.29], [-5.12, 3.87, 23.67], [-0.01, 0.81, 23.73], [-7.21, 0.89, 23.47], [-1.55, 3.99, 49.07], [-8.14, 3.99, 47.96], [-3.17, 0.87, 47.96], [-7.46, 5.71, 47.66], [-0.04, 3.99, 47.72], [-7.45, 2.27, 47.67], [-2.4, 2.63, 47.86], [-4.95, 0.87, 47.45], [-2.4, 5.35, 47.86], [-5.05, 3.99, 47.58], [-0.03, 0.87, 47.62], [-0.8, 5.56, 46.59], [-3.32, 3.99, 46.59], [-0.8, 2.43, 46.6], [-5.83, 2.42, 46.56], [-8.33, 0.87, 46.59], [-5.83, 5.56, 46.56], [-1.57, 3.99, 45.46], [-6.61, 0.87, 45.43], [-9.26, 2.27, 45.35], [-6.65, 3.99, 45.48], [-9.26, 5.71, 45.34], [-4.17, 5.35, 45.33], [-1.61, 0.87, 45.53], [-4.17, 2.63, 45.33], [-8.45, 3.99, 44.71], [-3.45, 0.87, 44.72], [-5.1, 3.99, 44.12], [-0.08, 0.87, 44.12], [-1.75, 3.99, 43.49], [-6.76, 0.87, 43.49], [-0.92, 5.7, 42.85], [-3.58, 3.99, 42.78], [-0.91, 2.28, 42.86], [-5.93, 2.58, 42.85], [-8.59, 0.87, 42.78], [-5.93, 5.41, 42.86], [-8.53, 3.99, 42.74], [-3.51, 0.87, 42.74], [-4.29, 5.55, 41.64], [-6.8, 3.99, 41.64], [-4.29, 2.43, 41.64], [-9.31, 2.43, 41.64], [-1.78, 0.87, 41.64], [-9.31, 5.55, 41.64], [-5.07, 3.99, 40.55], [-0.05, 0.87, 40.55], [-2.65, 2.28, 40.43], [-10.03, 3.99, 40.51], [-2.65, 5.7, 40.43], [-7.67, 5.4, 40.43], [-5.01, 0.87, 40.51], [-7.66, 2.58, 40.43], [-1.82, 3.99, 39.8], [-6.84, 0.87, 39.8], [-8.47, 3.99, 39.18], [-3.46, 0.87, 39.18], [-5.09, 3.99, 38.56], [-0.07, 0.87, 38.56], [-4.26, 5.7, 37.92], [-6.92, 3.99, 37.85], [-4.26, 2.28, 37.92], [-9.28, 2.58, 37.92], [-1.9, 0.87, 37.85], [-9.28, 5.41, 37.92], [-1.84, 3.99, 37.81], [-6.86, 0.87, 37.81], [-7.63, 5.55, 36.71], [-0.11, 3.99, 36.71], [-7.64, 2.43, 36.71], [-2.62, 2.43, 36.71], [-5.13, 0.87, 36.71], [-2.62, 5.55, 36.71], [-8.42, 3.99, 35.62], [-3.4, 0.87, 35.62], [-6.0, 2.28, 35.5], [-3.33, 3.99, 35.58], [-5.99, 5.7, 35.5], [-0.98, 5.4, 35.5], [-8.35, 0.87, 35.58], [-0.97, 2.58, 35.5], [-5.16, 3.99, 34.87], [-0.15, 0.87, 34.87], [-1.78, 3.99, 34.25], [-6.8, 0.87, 34.25], [-8.44, 3.99, 33.63], [-3.42, 0.87, 33.63], [-7.61, 5.7, 32.99], [-0.23, 3.99, 32.92], [-7.61, 2.28, 32.99], [-2.59, 2.58, 32.99], [-5.25, 0.87, 32.92], [-2.59, 5.41, 32.99], [-5.18, 3.99, 32.87], [-0.16, 0.87, 32.87], [-0.94, 5.55, 31.78], [-3.45, 3.99, 31.78], [-0.95, 2.43, 31.78], [-5.96, 2.43, 31.78], [-8.47, 0.87, 31.78], [-5.97, 5.55, 31.78], [-1.73, 3.99, 30.69], [-6.74, 0.87, 30.69], [-9.34, 2.28, 30.57], [-6.68, 3.99, 30.65], [-9.34, 5.7, 30.57], [-4.33, 5.4, 30.57], [-1.66, 0.87, 30.65], [-4.32, 2.58, 30.57], [-8.52, 3.99, 29.92], [-3.51, 0.87, 29.98], [-5.16, 3.99, 29.32], [-0.13, 0.86, 29.31], [-1.81, 3.98, 28.75], [-6.83, 0.87, 28.71], [-0.99, 5.68, 28.09], [-3.6, 3.98, 27.94], [-1.01, 2.29, 28.09], [-6.01, 2.58, 28.1], [-8.68, 0.86, 27.91], [-6.0, 5.41, 28.08], [-8.56, 3.98, 27.88], [-3.65, 0.85, 27.97], [-4.39, 5.56, 26.86], [-6.87, 3.98, 26.83], [-4.4, 2.4, 26.89], [-9.38, 2.44, 26.79], [-1.86, 0.85, 26.92], [-9.37, 5.53, 26.78], [-4.89, 4.01, 25.36], [-0.13, 0.85, 25.78], [-2.78, 2.18, 25.77], [-0.09, 4.03, 25.34], [-2.74, 5.74, 25.74], [-7.72, 5.37, 25.75], [-5.15, 0.86, 25.84], [-7.72, 2.57, 25.8], [-2.12, 3.96, 25.35], [-7.03, 0.85, 25.42], [-3.53, 0.88, 24.49]], "relaxed_positions_A": [[-4.53, 5.35, 6.93], [-2.67, 5.47, 7.16], [-2.63, 2.41, 7.48], [-4.25, 2.51, 7.24], [-1.72, 3.79, 7.7], [-10.0, 3.98, 7.78], [-5.02, 0.75, 7.75], [-2.0, 0.94, 8.04], [-4.56, 4.05, 9.53], [-2.53, 3.93, 9.73], [-2.52, 0.77, 9.75], [-4.24, 0.62, 9.81], [-1.73, 5.62, 10.38], [-10.02, 5.46, 10.46], [-5.01, 2.34, 10.51], [-2.03, 2.18, 10.64], [-4.54, 5.3, 12.14], [-2.51, 5.47, 12.27], [-2.51, 2.34, 12.32], [-4.25, 2.5, 12.41], [-1.74, 3.74, 12.99], [-0.0, 3.9, 13.08], [-5.02, 0.78, 13.14], [-2.03, 0.95, 13.26], [-4.54, 4.07, 14.75], [-2.51, 3.9, 14.88], [-2.51, 0.78, 14.94], [-4.25, 0.62, 15.02], [-1.74, 5.63, 15.61], [-0.0, 5.46, 15.7], [-5.02, 2.35, 15.75], [-2.03, 2.17, 15.88], [-4.54, 5.3, 17.37], [-2.51, 5.47, 17.49], [-2.51, 2.34, 17.55], [-4.25, 2.5, 17.64], [-1.74, 3.74, 18.22], [-0.0, 3.9, 18.31], [-5.02, 0.78, 18.37], [-2.03, 0.95, 18.49], [-4.54, 4.05, 20.0], [-2.5, 3.95, 20.05], [-2.51, 0.8, 20.16], [-4.25, 0.6, 20.31], [-1.72, 5.64, 20.78], [-10.04, 5.47, 20.97], [-5.09, 2.35, 20.94], [-2.05, 2.26, 20.99], [-4.51, 5.22, 22.67], [-2.48, 5.42, 22.63], [-2.44, 2.38, 22.66], [-4.17, 2.45, 23.09], [-1.75, 3.76, 23.39], [-0.04, 3.91, 23.61], [-5.38, 0.74, 23.06], [-1.94, 0.91, 23.36], [-9.55, 5.35, 6.93], [-7.69, 5.47, 7.16], [-7.65, 2.41, 7.48], [-9.27, 2.51, 7.24], [-6.74, 3.79, 7.7], [-4.98, 3.98, 7.78], [-0.0, 0.75, 7.75], [-7.02, 0.94, 8.04], [-9.58, 4.05, 9.53], [-7.55, 3.93, 9.73], [-7.54, 0.77, 9.75], [-9.26, 0.62, 9.81], [-6.75, 5.62, 10.38], [-5.0, 5.46, 10.46], [-10.03, 2.34, 10.51], [-7.04, 2.18, 10.64], [-9.56, 5.3, 12.14], [-7.53, 5.47, 12.27], [-7.53, 2.34, 12.32], [-9.27, 2.5, 12.41], [-6.76, 3.74, 12.99], [-5.02, 3.9, 13.08], [-10.04, 0.78, 13.14], [-7.05, 0.95, 13.26], [-9.56, 4.07, 14.75], [-7.53, 3.9, 14.88], [-7.53, 0.78, 14.94], [-9.27, 0.62, 15.02], [-6.76, 5.63, 15.61], [-5.02, 5.46, 15.7], [-10.04, 2.35, 15.75], [-7.05, 2.17, 15.88], [-9.56, 5.3, 17.37], [-7.53, 5.47, 17.49], [-7.53, 2.34, 17.55], [-9.27, 2.5, 17.64], [-6.76, 3.74, 18.22], [-5.02, 3.9, 18.31], [-10.04, 0.78, 18.37], [-7.05, 0.95, 18.49], [-9.57, 4.08, 20.0], [-7.54, 3.92, 20.1], [-7.54, 0.78, 20.17], [-9.27, 0.62, 20.28], [-6.75, 5.62, 20.82], [-5.04, 5.42, 20.94], [-10.02, 2.36, 21.01], [-7.1, 2.21, 21.04], [-9.6, 5.3, 22.69], [-7.61, 5.36, 22.84], [-7.58, 2.35, 22.76], [-9.31, 2.53, 22.94], [-6.72, 3.71, 23.3], [-5.11, 3.86, 23.69], [-0.01, 0.8, 23.74], [-7.17, 0.88, 23.48], [-1.56, 4.0, 49.12], [-8.15, 4.0, 48.01], [-3.18, 0.88, 48.0], [-7.47, 5.71, 47.71], [-0.05, 4.0, 47.76], [-7.47, 2.28, 47.71], [-2.41, 2.64, 47.9], [-4.96, 0.88, 47.5], [-2.41, 5.36, 47.91], [-5.06, 4.0, 47.63], [-0.04, 0.88, 47.67], [-0.81, 5.56, 46.64], [-3.33, 4.0, 46.63], [-0.81, 2.44, 46.64], [-5.84, 2.43, 46.6], [-8.34, 0.88, 46.63], [-5.84, 5.57, 46.6], [-1.59, 4.0, 45.51], [-6.62, 0.88, 45.48], [-9.27, 2.28, 45.39], [-6.66, 4.0, 45.52], [-9.27, 5.72, 45.39], [-4.18, 5.36, 45.38], [-1.62, 0.88, 45.57], [-4.18, 2.64, 45.38], [-8.47, 4.0, 44.75], [-3.46, 0.88, 44.77], [-5.11, 4.0, 44.16], [-0.09, 0.88, 44.16], [-1.76, 4.0, 43.53], [-6.78, 0.88, 43.53], [-0.93, 5.71, 42.9], [-3.59, 4.0, 42.82], [-0.93, 2.29, 42.9], [-5.95, 2.59, 42.9], [-8.61, 0.88, 42.82], [-5.94, 5.42, 42.9], [-8.54, 4.0, 42.78], [-3.52, 0.88, 42.78], [-4.3, 5.56, 41.69], [-6.81, 4.0, 41.69], [-4.31, 2.44, 41.69], [-9.32, 2.44, 41.69], [-1.79, 0.88, 41.69], [-9.32, 5.56, 41.69], [-5.08, 4.0, 40.59], [-0.06, 0.88, 40.59], [-2.66, 2.29, 40.48], [-10.04, 4.0, 40.55], [-2.66, 5.71, 40.48], [-7.68, 5.41, 40.48], [-5.02, 0.88, 40.55], [-7.68, 2.59, 40.48], [-1.83, 4.0, 39.84], [-6.85, 0.88, 39.84], [-8.49, 4.0, 39.22], [-3.47, 0.88, 39.22], [-5.1, 4.0, 38.6], [-0.08, 0.88, 38.6], [-4.27, 5.71, 37.97], [-6.93, 4.0, 37.89], [-4.27, 2.29, 37.97], [-9.29, 2.59, 37.97], [-1.91, 0.88, 37.89], [-9.29, 5.42, 37.97], [-1.85, 4.0, 37.85], [-6.87, 0.88, 37.85], [-7.65, 5.56, 36.76], [-0.12, 4.0, 36.75], [-7.65, 2.44, 36.76], [-2.63, 2.44, 36.76], [-5.14, 0.88, 36.75], [-2.63, 5.56, 36.76], [-8.43, 4.0, 35.66], [-3.41, 0.88, 35.66], [-6.01, 2.29, 35.55], [-3.35, 4.0, 35.62], [-6.0, 5.71, 35.54], [-0.99, 5.41, 35.55], [-8.36, 0.88, 35.62], [-0.98, 2.59, 35.54], [-5.18, 4.0, 34.91], [-0.16, 0.88, 34.91], [-1.79, 4.0, 34.29], [-6.81, 0.88, 34.29], [-8.45, 4.0, 33.67], [-3.43, 0.88, 33.67], [-7.62, 5.71, 33.03], [-0.24, 4.0, 32.96], [-7.62, 2.29, 33.03], [-2.6, 2.59, 33.03], [-5.26, 0.88, 32.96], [-2.6, 5.42, 33.03], [-5.19, 4.0, 32.92], [-0.18, 0.88, 32.92], [-0.95, 5.56, 31.82], [-3.47, 4.0, 31.82], [-0.96, 2.44, 31.82], [-5.97, 2.44, 31.82], [-8.48, 0.88, 31.82], [-5.98, 5.56, 31.82], [-1.74, 4.0, 30.73], [-6.76, 0.88, 30.73], [-9.36, 2.29, 30.61], [-6.69, 4.0, 30.69], [-9.35, 5.71, 30.61], [-4.34, 5.41, 30.61], [-1.67, 0.88, 30.69], [-4.33, 2.59, 30.61], [-8.53, 4.0, 29.94], [-3.52, 0.88, 30.02], [-5.17, 4.0, 29.36], [-0.14, 0.87, 29.35], [-1.8, 4.0, 28.78], [-6.84, 0.87, 28.74], [-0.98, 5.69, 28.12], [-3.62, 3.99, 28.0], [-1.0, 2.29, 28.14], [-6.02, 2.6, 28.14], [-8.68, 0.87, 27.96], [-6.01, 5.41, 28.12], [-8.56, 3.99, 27.91], [-3.64, 0.86, 28.03], [-4.38, 5.56, 26.91], [-6.87, 3.99, 26.85], [-4.41, 2.41, 26.94], [-9.38, 2.44, 26.81], [-1.85, 0.86, 26.95], [-9.37, 5.54, 26.8], [-4.91, 4.02, 25.38], [-0.15, 0.86, 25.81], [-2.79, 2.22, 25.82], [-0.05, 4.04, 25.35], [-2.74, 5.74, 25.78], [-7.72, 5.38, 25.76], [-5.14, 0.87, 25.89], [-7.72, 2.58, 25.81], [-2.07, 3.97, 25.38], [-7.02, 0.87, 25.43], [-3.49, 0.91, 24.53]], "largest_force_eV_per_A": 0.042}, "notes_on_the_results": {"warnings": ["The slab of MgRh₂O₄ carries a field, by which its levels are put 0.29 eV lower at the interface than in its middle. The values are less sure for that.", "Alone, the slab of MgRh₂O₄ has states deep in its gap, as a face that isn't fully reconstructed does. Its bare levels, the dipole and the work may therefore be far from a real surface's, and so may the line-up where the crystals hardly bond.", "The joined cell has next to no gap in r²SCAN, so the offsets depend on how the states there are filled."]}, "run_times": ["structure search with the learned potential PET-MAD and D3 (252 atoms): 757 s on 16 vCPUs (AMD EPYC).", "r²SCAN+rVV10 potentials and edges of a bulk crystal in our DFT code, 2 runs (14 to 16 atoms): 5 to 6 s each on 16 vCPUs (AMD EPYC).", "HSE06 band edges of a bulk crystal in our DFT code, 2 runs (14 to 16 atoms): 12 s each on 16 vCPUs (AMD EPYC, Intel Xeon).", "r²SCAN+rVV10 relaxation of a slab in our DFT code, 3 runs (112 to 252 atoms): 86 to 1,276 s each on 16 vCPUs (AMD EPYC, Intel Xeon).", "r²SCAN+rVV10 single point of a slab in our DFT code, 3 runs (112 to 252 atoms): 24 to 420 s each on 16 vCPUs (AMD EPYC, Intel Xeon)."]}